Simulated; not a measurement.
{"series": "Single impacts of an atom at 5 eV on bare Ru(0001), along the normal, aimed at a point 0.1 Å from the highest Ru atom", "what_changes": "the projectile", "about": "These values are gathered from the members' own records, and the series may have further members that aren't given here. A pair of members is compared in the methods that have both. The methods disagree on it if two put it in opposite orders, each by more than any stated margin, and it's otherwise too close to tell if one is within that margin. Signs are counted likewise. A percentage is null where the mean size is within the margin. Agreement between methods doesn't show that they're right.", "quantities": [{"quantity": "the share of its energy that the projectile takes away, in %", "methods_and_checks": ["Each value is from one trajectory of a neutral atom into a slab at rest, by Born–Oppenheimer dynamics in VASP in the functional that is named. It hasn't been checked against measurements. The periodic cells are small, which can change what leaves and the damage. Such cells were tested against much larger ones with Ar, on a learned potential. Where either cell lost an atom off its top, both lost as many in about 70%. The counts of broken bonds differed by 28% of their mean. Bonds are judged by distance."], "members": [{"member": "H", "note": "In r²SCAN: The H is reflected, and keeps 4.79 eV (95.7% of its energy). Nothing else leaves within 74 fs. No bond is left broken or new. The share leaves out the H's loss to the metal's electrons, which may well be the larger. Its own record lists a doubt.", "r²SCAN": 95.7}, {"member": "O", "note": "Nothing else leaves within 110 fs. No bond is left broken or new. Its own record lists a doubt."}, {"member": "F", "note": "In r²SCAN: The F is reflected, and keeps 1.27 eV (25.5% of its energy). Nothing else leaves within 106 fs. No bond is left broken or new. Its own record lists a doubt.", "r²SCAN": 25.5}, {"member": "Cl", "note": "In r²SCAN: The Cl stays, and once relaxed lies 2.0 Å above the host's top, bonded to 3 Ru (2.49 to 2.52 Å). Nothing leaves within 409 fs. Once relaxed, the slab's remaining atoms are within 0.1 Å of their places, and no bond between them is broken or new.", "r²SCAN": 0.0}]}, {"quantity": "the projectile's greatest depth beneath the host's highest atom, in Å", "methods_and_checks": ["Each value is from one trajectory of a neutral atom into a slab at rest, by Born–Oppenheimer dynamics in VASP in the functional that is named. It hasn't been checked against measurements."], "members": [{"member": "H", "note": "Its own record lists a doubt.", "r²SCAN": -1.01}, {"member": "O", "note": "Its own record lists a doubt.", "r²SCAN": -1.31}, {"member": "F", "note": "Its own record lists a doubt.", "r²SCAN": -1.37}, {"member": "Cl", "r²SCAN": -1.61}]}, {"quantity": "the greatest kinetic energy of any of the slab's atoms, in eV", "methods_and_checks": ["Each value is from one trajectory of a neutral atom into a slab at rest, by Born–Oppenheimer dynamics in VASP in the functional that is named. It hasn't been checked against measurements."], "members": [{"member": "H", "note": "Its own record lists a doubt.", "r²SCAN": 0.23}, {"member": "O", "note": "Its own record lists a doubt.", "r²SCAN": 2.87}, {"member": "F", "note": "Its own record lists a doubt.", "r²SCAN": 3.82}, {"member": "Cl", "r²SCAN": 4.75}]}, {"quantity": "the potential energy at the step with the greatest force on the projectile, in eV", "methods_and_checks": ["Single points in VASP on structures from one r²SCAN trajectory for each member, counted from the slab at rest and the projectile far away. All the methods share those structures, and what an impact leaves is partly chance, so their agreement doesn't make a jump between members a trend. No such energy has been checked against a measurement."], "members": [{"member": "H", "note": "Its own record lists a doubt.", "r²SCAN": 4.93, "r²SCAN+rVV10": 4.91, "PBEsol": 4.92, "RPBE": 5.27}, {"member": "O", "note": "Its own record lists a doubt.", "r²SCAN": 4.2, "r²SCAN+rVV10": 4.09, "PBEsol": 3.5, "RPBE": 4.77}, {"member": "F", "note": "Its own record lists a doubt.", "r²SCAN": 3.74, "r²SCAN+rVV10": 3.64, "PBEsol": 3.14, "RPBE": 4.33}, {"member": "Cl", "r²SCAN": 3.16, "r²SCAN+rVV10": 2.95, "PBEsol": 2.59, "RPBE": 3.85}], "agreement": {"margin": 0.2, "all methods": {"on_each_member's_sign": {"agree": 4, "disagree": 0}, "on_each_pair's_order": {"agree": 6, "disagree": 0}}, "r²SCAN+rVV10 against r²SCAN": {"on_each_member's_sign": {"agree": 4, "disagree": 0}, "on_each_pair's_order": {"agree": 6, "disagree": 0}, "mean_difference": -0.11, "mean_absolute_difference_as_percent_of_the_mean_size": 2.7, "mean_absolute_difference_in_changes_between_members_as_percent_of_their_mean_size": 10.1}, "PBEsol against r²SCAN": {"on_each_member's_sign": {"agree": 4, "disagree": 0}, "on_each_pair's_order": {"agree": 6, "disagree": 0}, "mean_difference": -0.47, "mean_absolute_difference_as_percent_of_the_mean_size": 11.7, "mean_absolute_difference_in_changes_between_members_as_percent_of_their_mean_size": 36.4}, "RPBE against r²SCAN": {"on_each_member's_sign": {"agree": 4, "disagree": 0}, "on_each_pair's_order": {"agree": 6, "disagree": 0}, "mean_difference": 0.547, "mean_absolute_difference_as_percent_of_the_mean_size": 13.7, "mean_absolute_difference_in_changes_between_members_as_percent_of_their_mean_size": 18.5}}}]}